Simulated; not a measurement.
{"formula": "VMnGa", "space_group": "P6_3/mmc", "property": "Bader charges", "method": {"name": "r²SCAN, with Bader's analysis of the density", "program": "our DFT code", "known_error": "In our tests on over 100 crystals, our DFT code's and VASP's mean charges of an element differed by 0.01 e in the median, and by about 0.3 e at most, in perchlorates, where our DFT code's match a calculation with all the electrons."}, "notes": ["A Bader charge is not an oxidation state: in a salt it's usually smaller, and in an alloy it also counts how the atoms share the space.", "Our own script averages the atoms' charges, and gives any maximum of the density on a bond between two like atoms of a non-metal or metalloid to those atoms.", "Electrons between the atoms, as in an electride, count as an atom's unless the density has a maximum there.", "The remaining notes are on the crystal's structure and ground state.", "r²SCAN can give a metal moments that are too large, or that the real one lacks, and can choose the wrong order.", "r²SCAN's large moments on V or Mn made several metals' volumes over 5% too large in our tests."], "structure": {"cell": {"a": 4.301, "c": 5.33}, "sites": [["V", "2a", 0, 0, 0], ["Mn", "2c", "1/3", "2/3", 0.25], ["Ga", "2d", "1/3", "2/3", 0.75]], "relaxed_in": "r²SCAN", "starting_structure": "a guess, made by putting other elements into a known structure and scaling its cell"}, "values": {"mean_charges_e": {"V": 0.73, "Mn": 0.09, "Ga": -0.81}, "mean_basin_volumes_Å3": {"V": 12.1, "Mn": 13.5, "Ga": 17.1}}, "ground_state": {"method": "r²SCAN", "program": "our DFT code", "energy_above_hull_meV_per_atom": 18, "magnetic_order": "ferrimagnetic"}, "run_times": {"this_property": ["Our DFT code, r²SCAN single point with Bader charges (6 atoms, 1,440 k-points, spin-polarised): 89 s on 4 vCPUs (Intel Xeon)."]}}